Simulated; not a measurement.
{"reaction": "SiH2I2 + SiCl(CH3)3 → SiHClI2 + SiH(CH3)3", "what": "Exchange of ligands in the gas: H on Si changes places with Cl on the Si of SiCl(CH3)3.", "about": "One reaction of two uncharged molecules in the gas. The first is a precursor for atomic layer or chemical vapour deposition, a fragment of one or the product of its earlier exchanges, and the other a co-reactant, etchant, by-product or radical that it may meet. Such reactions run where doses overlap, and are only analogues of those on a surface. The reaction was listed by rule, so the same pair may react faster in another way, and its molecules may never have been made. Each is taken as a monomer, though some, such as BH3 and many of Al's, dimerise. Formulas show which atoms are joined, and no multiple bonds.", "method": {"program": "PySCF 2.15.1, in Gaussian basis sets with density fitting. Elements beyond Kr have scalar-relativistic core potentials, and lighter ones no relativity.", "search": "The learned potential OrbMol-v2 searched each molecule's shapes, conformers and spins. It sought the path from random guesses with the bonds half made, and by drawing the free molecules together, and followed each saddle down on both sides. Isomers of one complex are taken to interconvert freely.", "structures": "The lowest few forms of each molecule and the lowest path's saddles were relaxed in ωB97X-D3(BJ), in def2-TZVP with def2-SVP on C and H. So were that path's intermediates, and the reactants' complex and the deepest one where the potential binds them by over 34 kJ/mol, in one whole spin. That functional also gave the harmonic vibrations (by finite differences), the dipoles, the Mayer bond orders and the Hirshfeld charges, whose free atoms are spherical, spin-restricted Hartree–Fock ones.", "energies": "Single points on those structures in def2-TZVPD, with no counterpoise correction. ωB97M-V is the main method, and each molecule has the spin that is lowest in it. Open shells are unrestricted, and so is a singlet saddle, pair's complex or molecule with a partly filled d shell, where ωB97X-D3(BJ) finds that lower. Those states were tested for stability only in that functional, from which the others start. The d⁰ molecules of Cr, Ru and Os were tested too, unless a doubt says otherwise, but are taken as open shells only where all four functionals prefer that by 8 kJ/mol or more, since exact exchange favours it. Other singlet molecules are restricted and untested. r²SCAN has no exact exchange, and usually puts barriers too low. Spin–orbit coupling is left out, but for the levels of free O, OH and halogen atoms, which are from separate first-order PBE0 runs in our DFT code.", "CCSD(T)": "On restricted Hartree–Fock orbitals with a frozen core, in def2-TZVPP, plus MP2's change on going to def2-QZVPP. It isn't extrapolated to a complete basis. Transition metals' outer s and p shells, and the d shells of Ga to Br and In to I, are correlated in these valence bases with no counterpoise correction, which overbinds their saddles and complexes (by up to 26 kJ/mol, or 39%, in a few tests in MP2).", "thermal_terms": "Ideal gases at 1 bar, of rigid rotors with unscaled harmonic vibrations, each in one conformer. The entropy of modes under about 100 cm⁻¹ is damped by Grimme's formula. All the methods share these terms.", "rates": "Transition-state theory from the free reactants over each saddle, with Eckart's tunnelling. That is in series with their meeting, as hard spheres 5 Å across, and with the products' parting, by detailed balance with such a meeting (or for a single product, with its falling apart at kT/h). They're forward rates, in the limit of high pressure, with any complex in a steady state. An error of 10 kJ/mol changes one eightfold at 300 °C. The shared entropies' error can be tenfold too, and isn't in the spread."}, "known_errors": ["Against measurements on small molecules, ωB97M-V missed three of our five marks. Its reaction enthalpies are off by 7 kJ/mol on average (8%) in 27 cases with no transition metal, which passed, and by 20 (24%) in 14 with one, which missed. Its 16 rates of abstraction are off threefold on average, which passed. Its 12 other rates are off twentyfold, and their changes between like cases by 106%, which missed. The worst are its only two of transition metals: Ti(NMe2)4 with NH3 is ten million times too slow, for no known reason, and Fe(CO)4 with H2, which changes spin, 20,000 times too fast. Its 20 activation energies are off by 7 kJ/mol (42%), which missed. In that order CCSD(T), which lacks that Ti case, is off by 6%, 16%, elevenfold, eightfold and 21%. Four more cases have no calculated rate. Nearly all the rates are of silanes and germanes, and none is of Mo, W, Ru, Rh or Ir, nor of an exchange between centres, a silylation, an addition to an oxo or a transfer of O.", "In 47 random cases with a rate, most of them small, a separate search from other random starts gave one over ten times higher in 1 (2%), by 300,000 times, and over ten times lower in 2.", "DFT refines only the potential's lowest saddle for a stage, unless that fails. "], "molecules": {"SiH2I2": {"spin": "singlet", "reacting_bonds": ["Si–H 1.48 Å, order 0.94"], "charges_e": ["Si +0.24"], "dipole_D": 0.84, "symmetry_number": 2}, "SiCl(CH3)3": {"spin": "singlet", "reacting_bonds": ["Si–Cl 2.08 Å, order 1.09"], "charges_e": ["Si +0.39"], "dipole_D": 2.32, "symmetry_number": 3}, "SiHClI2": {"spin": "singlet", "reacting_bonds": ["Si–Cl 2.03 Å, order 1.21"], "charges_e": ["Si +0.25"], "dipole_D": 0.63, "symmetry_number": 1}, "SiH(CH3)3": {"spin": "singlet", "reacting_bonds": ["Si–H 1.49 Å, order 0.94"], "charges_e": ["Si +0.36"], "dipole_D": 0.64, "symmetry_number": 3}}, "reaction_enthalpy_at_298_K_kJ_mol": {"ωB97M-V": 27.2, "PW6B95-D3(BJ)": 24.8, "PBE0-D3(BJ)": 26.4, "r²SCAN-D4": 26.6, "CCSD(T)": 26.0, "range": "2.4 kJ/mol, 9% of their mean size", "signs": "agree"}, "of_which_zero_point_kJ_mol": 0.0, "reaction_entropy_at_298_K_J_mol_K": 5.4, "ωB97M-V_reaction_free_energy_at_1_bar_kJ_mol": {"100 °C": 25.3, "200 °C": 25.0, "300 °C": 24.7, "400 °C": 24.4}, "paths": [{"whole_spin": "singlet", "tries": 128, "path": "The lowest found. A lower one may exist.", "stages": [{"saddle_between": "the reactants' complex and the products' complex, by descents in DFT", "imaginary_mode_cm-1": "205i", "enthalpy_over_the_free_reactants_at_298_K_kJ_mol": {"ωB97M-V": 172.5, "PW6B95-D3(BJ)": 159.7, "PBE0-D3(BJ)": 158.5, "r²SCAN-D4": 166.5, "CCSD(T)": 180.5, "range": "22.0 kJ/mol, 13% of their mean size", "signs": "agree"}, "of_which_zero_point_kJ_mol": 3.3, "entropy_at_298_K_J_mol_K": -172.3, "parting": ["Si–H 1.53 Å, order 0.60", "Si–Cl 2.58 Å, order 0.40"], "forming": ["Si–Cl 2.34 Å, order 0.69", "Si–H 1.76 Å, order 0.32"], "other_bonds_between_the_two": ["Si–Si 2.96 Å, order 0.17"], "charge_on_the_first_reactants_atoms_e": -0.11, "structure_Å": "I 0.00 0.00 0.00; Si -0.30 -0.55 -2.33; H 0.79 -1.25 -3.02; H -1.76 -0.31 -2.74; I 0.10 1.69 -3.41; C -3.62 0.88 -1.93; H -3.02 1.39 -1.17; H -3.45 1.38 -2.89; H -4.68 0.99 -1.65; Si -3.21 -0.95 -1.99; C -3.67 -1.65 -0.33; H -4.65 -1.23 -0.04; H -2.93 -1.36 0.42; H -3.72 -2.75 -0.36; C -3.93 -1.76 -3.49; H -4.98 -1.43 -3.60; H -3.39 -1.46 -4.40; H -3.91 -2.85 -3.41; Cl -1.26 -2.63 -1.93"}]}], "rates": {"°C": [100, 200, 300, 400], "log10_rate_constant_cm3_per_molecule_and_s": {"ωB97M-V": [-39.7, -34.5, -31.1, -28.8], "PW6B95-D3(BJ)": [-37.9, -33.1, -30.0, -27.8], "PBE0-D3(BJ)": [-37.7, -33.0, -29.9, -27.7], "r²SCAN-D4": [-38.8, -33.9, -30.6, -28.3], "CCSD(T)": [-40.8, -35.4, -31.9, -29.4], "range": [3.1, 2.4, 2.0, 1.7]}, "ωB97M-V_log10_chance_per_collision": [-30.1, -25.0, -21.6, -19.3], "ωB97M-V_limited_at_300_°C_by": "a saddle", "ωB97M-V_tunnelling_factor_at_the_highest_saddle": [1.0, 1.0, 1.0, 1.0]}, "run_times": ["search over shapes, conformers and spins, with the learned potential OrbMol-v2, 4 runs (5 to 14 atoms): 13 to 29 s each on 4 vCPUs (AMD EPYC, Intel Xeon).", "ωB97X-D3(BJ) relaxations and vibrations, and single points in four functionals, in PySCF, 2 runs (5 to 14 atoms): 118 to 213 s each on 4 vCPUs (AMD EPYC).", "ωB97X-D3(BJ) relaxations and vibrations, and single points in four functionals, in PySCF, 2 runs (5 to 14 atoms): 156 to 279 s each on 8 vCPUs (Intel Xeon).", "search for a reaction's path, with the learned potential OrbMol-v2, 2 runs (19 atoms): 344 to 576 s each on 16 vCPUs (AMD EPYC, Intel Xeon).", "ωB97X-D3(BJ) saddle search and vibrations, and single points in four functionals, in PySCF (19 atoms): 2,669 s on 16 vCPUs (AMD EPYC).", "CCSD(T) in a triple-zeta basis, and MP2 in that and a quadruple-zeta one, in PySCF (19 atoms): 9,130 s on 32 vCPUs (Intel Xeon).", "CCSD(T) in a triple-zeta basis, and MP2 in that and a quadruple-zeta one, in PySCF, 3 runs (5 to 14 atoms): 122 to 525 s each on 8 vCPUs (AMD EPYC, Intel Xeon).", "CCSD(T) in a triple-zeta basis, and MP2 in that and a quadruple-zeta one, in PySCF (14 atoms): 504 s on 16 vCPUs (AMD EPYC)."]}